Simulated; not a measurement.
{"property": "local vibrational modes of a defect", "host": "anatase TiO₂", "formula": "TiO2", "defect": "an interstitial H", "symbol": "H_i", "charge": "+1", "space_group_of_the_host": "I4_1/amd", "series": ["Local modes of an interstitial atom in anatase TiO₂", "Local modes of H_i in anatase TiO₂, by charge", "Local modes of H_i(+1) across hosts"], "method": "Every value is calculated by DFT, and not measured, in the plane-wave PAW program VASP 6.6.1, and is in the meta-GGA r²SCAN unless it's under another method's name. The cell has 72 sites, on the lattice of r²SCAN in our DFT code, with one mean-value k-point, a cutoff of 500 eV and the PAW files H_GW, O_GW_new and Ti_sv_GW. Its charge has a uniform background, and its forces no correction for that. Each run began with a rough one in PBEsol, from neutral atoms, whose mismatch in charge can set off a BRMIX warning there. The form and spin that it starts from were the lowest at this charge in HSE06, in a search of many sites, shapes and spins in our DFT code, on an earlier build, in which this charge is stable for some Fermi levels. That leaves out states whose carrier spreads into the host's bands. Such a search misses a lower form in about 4% of cases. r²SCAN relaxed that start, and moved the light atom (H#1) by ±0.02 Å along three axes. The other force constants began as the perfect supercell's in r²SCAN, with guessed springs for new bonds. Those that a local mode needs were then calculated, by further moves along it, until at least 95% of it lay along calculated moves. That analysis is by our own code. To compare methods, the screened hybrid HSE06 and the GGAs PBEsol and RPBE were each set to relax the defect in that cell, and to move it there along the highest of those modes, up to three (only the highest of a degenerate set), allowing for a small change in their shape. All keep that one lattice. Each method's own would change its values. A stretch's anharmonic levels solve Schrödinger's equation on r²SCAN's curve along that mode alone. That leaves out its coupling to bends, rotation and the neighbours' own motion, which matters most for H between two atoms or in a strong hydrogen bond. There is no dispersion term, spin–orbit coupling, temperature or zero-point expansion of the lattice.", "lab_check": "For modes of H, r²SCAN passed a check against 43 measured lines, mostly stretches, in Si, Ge, III–V and II–VI compounds and oxides. Taking the anharmonic fundamental where one is given, it was 3.3% off on average and 12% at worst, and its changes between defects in one host were 15% off, with the right sign in all 61 that were over 3%. Ten of those stretches have only a harmonic value, which was 5% too high on average. With the same anharmonic shifts, HSE06 was about 4% off (mostly too high), PBEsol 6% (mostly too low) and RPBE 3%. Over both H and heavier atoms, 45 isotope shifts were 4.6% off. Most of the measured lines were read in abstracts, reviews and tables, and no mode in a gap of the host's bands was among them.", "known_error": "In 95 defects in oxides, nitrides and other crystals with wide gaps, a cell of about twice this size changed local modes by 0.5% on average and 2.6% at most, but for one that relaxed otherwise. A 2×2×2 k-mesh changed those of about 120 defects by 0.2% on average and 3% at most. Harder PAW files at 950 eV changed 115 defects' modes by 0.5% on average and 7% at most. Moving every atom changed three defects' by at most 0.2%. A mode near a band's edge can count as local in one cell and not in another, and one can be missed if it's weakly localised, above all in a gap, or if it lies mostly on a displaced neighbour. Under 1,000 cm⁻¹ HSE06's values, which come from its forces, are now and then rough. ", "definitions": "A local mode here lies outside the perfect crystal's phonon bands (over 1% above their top, or in a gap and 2.5% clear of them), and has at least 30% of its kinetic energy on the light atoms and their neighbours. The defect's other atoms may have modes of their own, which are given apart, and only where they were calculated and lie over 2% above the bands. The point group is that of the atoms within about 3 Å of the defect, to 0.05 Å. Modes that it makes degenerate are given as one, at their mean, since the cell's shape and its k-points can split them, and can lower the point group too. Wavenumbers are harmonic unless they're called anharmonic, and are for each element's commonest isotope. Whether a mode shows in infrared absorption or Raman scattering isn't calculated. A light atom's force constants and own wavenumbers are with every other atom held, along its three principal axes, and aren't lines of a spectrum. Its quartiles are those of the wavenumbers among which its kinetic energy along that axis is shared once all atoms move. Inside the host's bands these are rough, since they rest mostly on the perfect crystal's force constants, and are no sharp lines. A small v is a vacancy.", "structure_in_r²SCAN": {"shape": "One H lies between the sites, with 1 O at 0.98 Å.", "point_group": "Cs", "atoms_Å": {"H#1": "0.000 0.000 0.000", "O#2": "-0.008 -0.968 -0.121", "O#3": "1.921 0.602 0.619"}, "largest_force_left_eV/Å": 0.005}, "electrons_in_r²SCAN": {"net_spin_μB": 0, "least_gap_within_one_spin_at_the_k_point_eV": 3.08, "energies_of_other_net_spins_above_it_unrelaxed_eV": {"2 μB": 3.06}}, "top_of_the_host's_phonon_bands_in_r²SCAN": "886 cm⁻¹, from the force constants of a perfect cell of 162 sites. Those lack the long-range field of the longest longitudinal optical waves, which may lie higher, or in a gap. Without that field a gap among the optical bands can also close, and a mode in it then isn't listed.", "local_modes": [{"r²SCAN_wavenumber_cm⁻¹": 3572, "degeneracy": 1, "lies": "303% above the host's phonon bands", "motion": "It mainly stretches O#2–H#1.", "shares_of_its_kinetic_energy": {"H#1": 0.94, "O#2": 0.06}, "moves_for_a_longest_of_1": {"H#1": "0.01 0.99 0.13", "O#2": "0.00 -0.06 -0.01"}, "changes_of_bonds_with_those_moves": {"H#1–O#2": 1.06}, "direction_of_H#1's_move": "83° from the c axis", "isotopes_in_r²SCAN": [{"change": "D in place of H at H#1", "wavenumber_cm⁻¹": 2598, "shift_cm⁻¹": -974.9, "ratio_of_H's_to_D's": 1.375}, {"change": "¹⁸O in place of ¹⁶O at O#2", "wavenumber_cm⁻¹": 3561, "shift_cm⁻¹": -11.2}], "anharmonic_in_r²SCAN": {"fundamental_cm⁻¹": 3389, "change_from_the_harmonic_%": -5.1, "first_overtone_cm⁻¹": 6587, "fundamental_with_D_cm⁻¹": 2502, "ratio_of_H's_to_D's": 1.355, "change_in_O#2–H#1_in_Å_and_energy_in_eV": ["-0.254 2.881", "-0.127 0.493", "0.000 0.000", "0.127 0.268", "0.254 0.816", "0.381 1.410", "0.508 1.938"]}, "by_method_cm⁻¹": {"r²SCAN": 3572, "HSE06": 3638, "PBEsol": 3409, "RPBE": 3508}, "methods'_range_as_%_of_their_mean": 6.5}, {"r²SCAN_wavenumber_cm⁻¹": 937, "degeneracy": 1, "lies": "6% above the host's phonon bands, but so near them that the longest longitudinal optical waves, which the cell lacks, may reach it", "motion": "H#1 moves across its bond to O#2: a bend, or wag.", "shares_of_its_kinetic_energy": {"H#1": 0.82, "O#2": 0.05}, "moves_for_a_longest_of_1": {"H#1": "1.00 -0.01 -0.02", "O#2": "-0.06 0.00 0.00"}, "direction_of_H#1's_move": "89° from the c axis", "isotopes_in_r²SCAN": [{"change": "D in place of H at H#1", "no_value": "It then mixes with other modes, or no longer counts as local."}, {"change": "¹⁸O in place of ¹⁶O at O#2", "wavenumber_cm⁻¹": 934, "shift_cm⁻¹": -2.6}], "by_method_cm⁻¹": {"r²SCAN": 937, "HSE06": 953, "PBEsol": 866, "RPBE": 910}, "methods'_range_as_%_of_their_mean": 9.6}], "light_atoms_in_r²SCAN": [{"atom": "H#1", "neighbours_Å": {"O#2": 0.976}, "nearest_N_O_or_F_that_it_faces": "O#3, at 2.11 Å from it and 2.60 Å from O#2, with an angle of 109° at the H", "principal_axes": [{"axis": "-0.01 -0.99 -0.13", "force_constant_eV/Å²": 44.7, "own_wavenumber_cm⁻¹": 3471, "quartiles_cm⁻¹": [3570, 3570, 3570]}, {"axis": "-1.00 0.00 0.02", "force_constant_eV/Å²": 2.97, "own_wavenumber_cm⁻¹": 895, "quartiles_cm⁻¹": [940, 940, 940]}, {"axis": "0.02 -0.13 0.99", "force_constant_eV/Å²": 2.01, "own_wavenumber_cm⁻¹": 737, "quartiles_cm⁻¹": [730, 740, 800]}], "harmonic_zero_point_energy_saved_by_D_meV": 90}], "bonds_by_method_Å": {"H#1–O#2": {"r²SCAN": 0.976, "HSE06": 0.972, "PBEsol": 0.991, "RPBE": 0.98}, "H#1···O#3": {"r²SCAN": 2.106, "HSE06": 2.101, "PBEsol": 2.087, "RPBE": 2.136}}, "host_crystal": {"primitive_cell_Å": ["-3.7775 0.0000 0.0000", "0.0000 -3.7775 0.0000", "1.8888 1.8888 4.7904"], "supercell_matrices": {"72 sites": [[-1, -1, -2], [-2, 2, 0], [3, 1, 1]]}}, "run_times": ["r²SCAN relaxation, force constants and local modes, in VASP, in the small cell (73 atoms): 3,116 s on 16 vCPUs (Intel Xeon).", "HSE06 relaxation and displacements, in VASP, in the small cell (73 atoms): 2,604 s on 32 vCPUs (AMD EPYC).", "PBEsol relaxation and displacements, in VASP, in the small cell (73 atoms): 499 s on 16 vCPUs (AMD EPYC).", "RPBE relaxation and displacements, in VASP, in the small cell (73 atoms): 984 s on 16 vCPUs (AMD EPYC).", "r²SCAN single point at another spin, in VASP, in the small cell (73 atoms): 295 s on 16 vCPUs (AMD EPYC)."]}